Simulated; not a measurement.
{"material": "P-3m1 SrMg₂Bi₂(10-11) on I-42m Zr₃GeO₈(103)", "family": "junctions of semiconductors and insulators", "design": {"substrate": "Zr3GeO8", "film": "SrMg2Bi2", "fit": 1}, "method": "One abrupt interface between two stoichiometric slabs in vacuum, at 0 K, with the film strained to the substrate. Indices are on the axes of each space group's standard setting. Each crystal was relaxed beforehand in r²SCAN+rVV10 in VASP. The learned potential PET-MAD ranked its faces and endings, and with D3 chose the arrangement, and but for magnetic metals and some other magnets set the film's thinning and inner displacements and each slab's far face, which DFT holds as they are. r²SCAN+rVV10 in our DFT code (PAW, 480 eV, dipole correction) relaxed up to 6 Å on each side of the interface, and the same atoms of each slab alone, for up to three pairs of endings. The values are those of the pair with the highest work of separation less the cost of its two cuts, which is the potential's less what the bare slabs gain in DFT. Band edges are those of the unstrained bulk crystals in HSE06, plus any spin–orbit shift, lined up by the atoms' potentials in each slab's middle, and followed to the interface along any field there. The spin–orbit shifts of SrMg₂Bi₂ are HSE06's own, on that build. They're how far the whole zone's edges move, against the mean potential, when the coupling is turned on. The spin–orbit shifts of Zr₃GeO₈ are from r²SCAN in VASP.", "check_against_measurements": {"summary": "The valence offsets were compared with published measurements on 103 pairs, whatever face was measured, and the conduction offsets on 40, many of them derived from measured gaps. They were 0.91 and 0.93 eV off (root mean square). Half of the valence offsets were within 0.38 eV, but 19 missed by over 1 eV, and the worst by 3.9 eV. Sorted afterwards, those with a face that is said to be made neutral by a partly filled plane, or with a warning of a field, did no better than predicting no change, and those with a gap of over 6 eV were about 1.2 eV off. The work and the dipole are unchecked. About a fifth of the library was added after this comparison: most of its magnets, ordered alloys and semimetals, every crystal of over 24 atoms, and those with Pr, Nd or a noble gas.", "properties": {"valence offset": {"bar": "missed, with a mean error in a change of 0.92 eV, against a bar of 0.35 and 1.76 for predicting no change", "least_change_taken_as_resolved": "0.95 eV"}, "conduction offset": {"bar": "missed, with a mean error in a change of 0.70 eV, against a bar of 0.35 and 1.42 for predicting no change", "least_change_taken_as_resolved": "0.95 eV"}}}, "known_limit": "Our DFT code often warns that a k-mesh, which is shifted off Γ, lacks the crystal's symmetry. For 107 bulk crystals with that warning, the HSE06 gaps were within 0.1 eV of VASP's. Its effect on the slabs is untested.", "warnings": ["Nothing tests how far the two crystals would react in time, or whether this interface could be grown. Other faces, endings or oxygen contents can give very different values."], "caution": "Some of these results are doubtful; see the notes after them.", "substrate": {"formula": "Zr3GeO8", "space_group": "I-42m", "lattice_lengths_A": [5.009, 5.009, 10.454], "face": "(103)", "cells_in_the_ending": 1, "outer_planes_before_relaxing": "GeO, O at 0.3 Å, ZrO₂ at 0.8 Å, ZrO₂ at 1.6 Å", "on_the_relaxed_bare_face": "each element's outermost atom lies at a depth of 0.0 Å for O, 0.7 Å for Ge and 1.1 Å for Zr", "hse06_gap_eV": 5.72, "r2scan_rvv10_gap_without_spin_orbit_coupling_eV": 4.58, "spin_orbit_coupling_included": true, "bare_ionisation_energy_eV": 8.79, "bare_electron_affinity_eV": 3.08}, "film": {"formula": "SrMg2Bi2", "space_group": "P-3m1", "lattice_lengths_A": [4.796, 4.796, 7.939], "face": "(10-11)", "cells_in_the_ending": 1, "outer_planes_before_relaxing": "Mg, SrBi at 0.9 Å, Bi at 1.4 Å, Mg at 2.1 Å", "on_the_relaxed_bare_face": "each element's outermost atom lies at a depth of 0.0 Å for Mg, 0.2 Å for Bi and 0.6 Å for Sr", "note": "The lattice lengths are the unstrained crystal's, and the bare levels the strained film's.", "hse06_gap_eV": 0.48, "r2scan_rvv10_gap_without_spin_orbit_coupling_eV": 1.14, "spin_orbit_coupling_included": true, "bare_ionisation_energy_eV": 3.48, "bare_electron_affinity_eV": 3.0}, "fit": "1 cell of SrMg₂Bi₂(10-11) on 1 of Zr₃GeO₈(103), with [1-210] along [010], in 45.8 Å² and 114 atoms; the film is strained by +4.4% and +2.1% in the plane and −1.3% along its normal", "values": {"valence_offset_eV": 4.13, "conduction_offset_eV": -1.1, "work_of_separation_J_per_m2": 1.78, "shortest_distance_across_A": 1.95, "interface_dipole_eV": -1.18, "alignment": "straddling (type I), with the lower conduction edge in SrMg₂Bi₂ and the higher valence edge in SrMg₂Bi₂"}, "standard_errors": {}, "definitions": {"valence_offset_eV": "The film's valence edge less the substrate's.", "conduction_offset_eV": "The film's conduction edge less the substrate's.", "work_of_separation_J_per_m2": "The energy to part the interface into two relaxed slabs, with the film still strained.", "shortest_distance_across_A": "The shortest distance between an atom of the substrate and one of the film.", "interface_dipole_eV": "How far joining raises the film's levels against the substrate's, from where a common vacuum level puts them."}, "search": ["the learned potential PET-MAD, with D3's dispersion, relaxed 32 placings of 2 pairs of endings, and has a work of separation of 1.80 J/m² for this one", "Zr₃GeO₈ ends, before relaxing and in one cell of its face, in GeO, O at 0.3 Å, ZrO₂ at 0.8 Å, ZrO₂ at 1.6 Å", "SrMg₂Bi₂ ends, before relaxing and in one cell of its face, in Mg, SrBi at 0.9 Å, Bi at 1.4 Å, Mg at 2.1 Å"], "other_endings": ["in the same DFT with Zr₃GeO₈ ending in ZrO₂, ZrO₂ at 0.9 Å, ZrO₂ at 1.8 Å, GeO at 2.3 Å, which ranks 0.36 J/m² behind: valence offset +4.48 eV, conduction offset −0.76 eV, dipole +0.29 eV and work of separation 1.43 J/m², with a bare ionisation energy of 7.67 eV for Zr₃GeO₈ and Mg–O nearest across (its joined cell's furthest atom, of Mg, moved 0.73 Å)"], "bonding": "shortest distance across 1.95 Å (Mg–O, the film's atom first); contacts within 1.17 times their covalent radii and 0.7 Å of both atoms' shortest: Mg–O 4.4 per nm² at 1.95–1.96 Å, Sr–O 4.4 per nm² at 2.41–2.45 Å, Bi–Ge 2.2 per nm² at 2.68 Å, Bi–Zr 2.2 per nm² at 3.69 Å", "structure": {"cell_A": [[5.009, 0.0, 0.0], [-2.504, 9.153, 0.0], [0.0, 0.0, 53.76]], "symbols": "O O Zr O Zr O Zr O O O Ge O O O Zr O Zr O Zr O O O Ge O O O Zr O Zr O Zr O O O Ge O O O Zr O Zr O Zr O O O Ge O O O Zr O Zr O Zr O O O Ge O O O Zr O Zr O Zr O O O Ge O O O Zr O Zr O Zr O O O Ge O Mg Bi Sr Bi Mg Mg Bi Sr Bi Mg Mg Bi Sr Bi Mg Mg Bi Sr Bi Mg Mg Bi Sr Bi Mg Mg Bi Sr Bi Mg", "substrate_atoms": 84, "positions_from_the_learned_potential_A": [[3.9, 3.36, 6.52], [3.21, 0.07, 6.53], [2.64, 1.9, 7.08], [-1.34, 6.22, 7.57], [-0.11, 7.8, 7.76], [1.05, 0.42, 7.68], [-0.22, 4.39, 8.0], [1.07, 6.04, 8.13], [1.4, 3.06, 8.26], [3.75, 1.91, 8.8], [-0.02, 0.64, 9.05], [1.38, 8.4, 9.2], [-1.09, 7.79, 9.6], [3.51, 4.46, 9.55], [2.48, 6.26, 9.57], [0.95, 1.23, 10.38], [2.43, 2.82, 10.41], [1.13, 4.55, 10.48], [0.06, 8.34, 11.21], [3.43, 1.03, 11.24], [1.57, 7.02, 11.33], [-1.03, 6.24, 11.68], [0.01, 4.84, 11.84], [3.94, 3.43, 11.99], [1.52, 2.65, 12.33], [-1.52, 8.66, 12.46], [0.0, 1.3, 12.55], [1.07, 5.19, 13.21], [2.5, 6.9, 13.27], [1.07, 8.61, 13.32], [2.5, 3.35, 13.98], [3.49, 5.14, 14.07], [4.02, 2.0, 14.2], [1.44, 1.22, 14.54], [-0.0, 8.96, 14.7], [-1.07, 7.54, 14.85], [1.52, 6.76, 15.19], [0.99, 3.62, 15.32], [-0.0, 5.41, 15.41], [3.57, 0.15, 16.08], [0.0, 1.86, 16.13], [3.57, 3.57, 16.18], [2.5, 7.46, 16.84], [0.99, 0.1, 16.93], [-0.99, 6.11, 17.06], [1.44, 5.33, 17.4], [2.5, 3.91, 17.56], [1.44, 2.5, 17.72], [4.02, 1.72, 18.05], [0.99, 7.73, 18.19], [2.5, 0.37, 18.27], [3.57, 4.26, 18.94], [0.0, 5.97, 18.99], [-1.44, 7.68, 19.04], [0.0, 2.42, 19.7], [0.99, 4.21, 19.79], [1.52, 1.07, 19.92], [3.94, 0.29, 20.26], [2.5, 8.03, 20.42], [1.44, 6.61, 20.58], [-0.97, 5.81, 20.94], [3.49, 2.68, 21.06], [2.51, 4.46, 21.08], [-1.44, 8.38, 21.79], [2.5, 0.92, 21.82], [1.05, 2.62, 21.87], [0.06, 6.49, 22.56], [0.99, 8.33, 22.73], [1.59, 5.15, 22.77], [-0.95, 4.39, 23.21], [0.1, 2.96, 23.32], [3.88, 1.67, 23.5], [1.48, 0.83, 23.72], [-1.48, 6.79, 23.85], [2.57, 8.55, 24.0], [1.21, 3.26, 24.65], [2.64, 4.96, 24.68], [1.15, 6.61, 24.88], [2.61, 1.52, 25.29], [3.35, 3.29, 25.83], [4.16, 0.28, 25.67], [-0.86, 8.56, 25.9], [0.04, 7.03, 26.25], [-1.25, 5.79, 26.23], [0.89, 9.09, 47.24], [0.89, 1.4, 47.1], [3.39, 3.91, 46.68], [0.89, 6.33, 46.55], [-1.62, 7.74, 45.69], [0.88, 1.79, 44.19], [3.38, 3.3, 43.39], [0.88, 5.81, 43.1], [-1.62, 8.3, 42.82], [3.39, 0.65, 42.08], [3.38, 3.79, 40.5], [0.88, 5.29, 39.75], [-1.62, 7.78, 39.47], [3.38, 1.11, 39.19], [0.88, 2.62, 38.45], [0.88, 5.75, 36.86], [-1.63, 7.26, 36.12], [3.38, 0.59, 35.84], [0.88, 3.08, 35.56], [3.39, 4.58, 34.82], [-1.63, 7.72, 33.23], [3.38, 0.07, 32.49], [0.91, 2.56, 32.09], [3.32, 5.04, 31.88], [0.76, 6.52, 31.34], [3.51, 0.46, 29.62], [1.2, 1.98, 28.77], [3.81, 4.19, 28.02], [1.44, 6.81, 28.54], [-2.23, 9.0, 27.2]], "relaxed_positions_A": [[3.9, 3.36, 6.52], [3.21, 0.07, 6.53], [2.64, 1.9, 7.08], [-1.34, 6.22, 7.57], [-0.11, 7.8, 7.76], [1.05, 0.42, 7.68], [-0.22, 4.39, 8.0], [1.07, 6.04, 8.13], [1.4, 3.06, 8.26], [3.75, 1.91, 8.8], [-0.02, 0.64, 9.05], [1.38, 8.4, 9.2], [-1.09, 7.79, 9.6], [3.51, 4.46, 9.55], [2.48, 6.26, 9.57], [0.95, 1.23, 10.38], [2.43, 2.82, 10.41], [1.13, 4.55, 10.48], [0.06, 8.34, 11.21], [3.43, 1.03, 11.24], [1.57, 7.02, 11.33], [-1.03, 6.24, 11.68], [0.01, 4.84, 11.84], [3.94, 3.43, 11.99], [1.52, 2.65, 12.33], [-1.52, 8.66, 12.46], [0.0, 1.3, 12.55], [1.07, 5.19, 13.21], [2.5, 6.9, 13.27], [1.07, 8.61, 13.32], [2.5, 3.35, 13.98], [3.49, 5.14, 14.07], [4.02, 2.0, 14.2], [1.44, 1.22, 14.54], [0.0, 8.96, 14.7], [-1.07, 7.54, 14.85], [1.52, 6.76, 15.19], [0.99, 3.62, 15.32], [0.0, 5.41, 15.41], [3.57, 0.15, 16.08], [0.0, 1.86, 16.13], [3.57, 3.57, 16.18], [2.5, 7.46, 16.84], [0.99, 0.1, 16.93], [-0.99, 6.11, 17.06], [1.44, 5.33, 17.4], [2.5, 3.91, 17.56], [1.44, 2.5, 17.72], [4.02, 1.72, 18.05], [0.99, 7.73, 18.19], [2.5, 0.37, 18.27], [3.57, 4.26, 18.94], [0.0, 5.97, 18.99], [-1.44, 7.68, 19.04], [0.0, 2.42, 19.7], [0.99, 4.21, 19.79], [1.52, 1.07, 19.92], [3.94, 0.29, 20.26], [2.5, 8.03, 20.42], [1.44, 6.61, 20.58], [-0.97, 5.81, 20.93], [3.48, 2.68, 21.04], [2.51, 4.47, 21.11], [-1.42, 8.38, 21.77], [2.49, 0.93, 21.84], [1.04, 2.62, 21.87], [0.04, 6.51, 22.58], [0.98, 8.33, 22.72], [1.54, 5.14, 22.76], [-1.0, 4.37, 23.19], [0.07, 2.96, 23.32], [3.87, 1.66, 23.5], [1.46, 0.83, 23.72], [-1.53, 6.79, 23.82], [2.55, 8.56, 24.03], [1.18, 3.26, 24.65], [2.61, 4.96, 24.67], [1.08, 6.6, 24.86], [2.57, 1.53, 25.32], [3.31, 3.28, 25.83], [4.11, 0.26, 25.68], [-0.93, 8.53, 25.86], [-0.01, 7.02, 26.24], [-1.28, 5.78, 26.2], [0.84, 9.07, 47.23], [0.84, 1.38, 47.09], [3.35, 3.89, 46.67], [0.84, 6.31, 46.54], [-1.66, 7.72, 45.68], [0.84, 1.77, 44.18], [3.34, 3.28, 43.38], [0.83, 5.79, 43.09], [-1.67, 8.28, 42.81], [3.34, 0.63, 42.07], [3.34, 3.77, 40.49], [0.83, 5.27, 39.74], [-1.67, 7.76, 39.46], [3.34, 1.09, 39.18], [0.84, 2.6, 38.44], [0.83, 5.74, 36.85], [-1.67, 7.24, 36.11], [3.34, 0.57, 35.83], [0.83, 3.06, 35.55], [3.34, 4.56, 34.8], [-1.67, 7.7, 33.22], [3.34, 0.06, 32.48], [0.85, 2.53, 32.13], [3.27, 5.0, 31.85], [0.71, 6.47, 31.34], [3.43, 0.45, 29.64], [1.16, 1.98, 28.7], [3.74, 4.23, 28.05], [1.37, 6.82, 28.53], [-2.27, 8.96, 27.21]], "largest_force_eV_per_A": 0.032}, "notes_on_the_results": {"warnings": ["The comparison with measurements had no search of the whole zone, and took every spin–orbit shift from r²SCAN, so it doesn't test how the edges of SrMg₂Bi₂ are found here."]}, "run_times": ["structure search with the learned potential PET-MAD and D3 (114 atoms): 413 s on 16 vCPUs (AMD EPYC).", "r²SCAN+rVV10 potentials and edges of a bulk crystal in our DFT code, 2 runs (5 to 12 atoms): 5 to 9 s each on 16 vCPUs (AMD EPYC, Intel Xeon).", "HSE06 band edges of a bulk crystal in our DFT code, 2 runs (5 to 12 atoms): 10 to 13 s each on 16 vCPUs (AMD EPYC).", "r²SCAN+rVV10 relaxation of a slab in our DFT code, 5 runs (30 to 114 atoms): 30 to 483 s each on 16 vCPUs (AMD EPYC).", "r²SCAN+rVV10 single point of a slab in our DFT code, 5 runs (30 to 114 atoms): 26 to 134 s each on 16 vCPUs (AMD EPYC).", "HSE06 band edges of Zr₃GeO₈, at listed points and over the zone, in our DFT code (12 atoms): 20 s on 16 vCPUs (AMD EPYC).", "HSE06 band edges of SrMg₂Bi₂, at listed points and over the zone, in our DFT code (5 atoms): 22 s on 16 vCPUs (Intel Xeon).", "HSE06 band edges of SrMg₂Bi₂ over the zone, without and with spin–orbit coupling, each started from r²SCAN, in our DFT code (5 atoms): 219 s on 16 vCPUs (Intel Xeon)."]}